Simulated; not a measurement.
{"formula": "Ba4ZnIr3O12", "space_group": "R-3m", "property": "altermagnetism and spin splitting", "method": {"name": "r²SCAN", "program": "dft", "known_error": "Its classing of a given order agreed with a second analysis for all 137 antiferromagnets in our tests, so it is as sure as the calculated order and structure."}, "notes": ["These values belong to the calculated collinear order, which may well not be the real one, and another order would have others.", "The values leave out spin–orbit coupling.", "The remaining notes are on the crystal's structure and ground state.", "Without a U, r²SCAN can turn an insulating oxide or halide with moments into a metal.", "The magnetic orders were compared without spin–orbit coupling, which is strong on Ir, and can change which is lowest.", "r²SCAN can give a metal moments that are too large, or that the real one lacks, and can choose the wrong order."], "caution": "The crystal's structure or ground state is in some doubt; see the notes after the results.", "structure": {"cell": {"a": 5.776, "c": 28.892}, "sites": [["Ba", "6c", 0, 0, 0.1235], ["Ba", "6c", 0, 0, 0.291], ["Zn", "3a", 0, 0, 0], ["Ir", "3b", 0, 0, 0.5], ["Ir", "6c", 0, 0, 0.4114], ["O", "18h", 0.1568, 0.8432, 0.456], ["O", "18h", 0.1619, 0.8381, 0.6254]], "relaxed_in": "r²SCAN", "starting_structure": "a guess, made by putting other elements into another crystal's structure, and relaxing or resizing it with learned potentials"}, "values": {"is_altermagnet": false, "largest_spin_moment_within_a_sphere_μB": 0.66}, "ground_state": {"method": "r²SCAN", "program": "dft", "energy_above_hull_meV_per_atom": 2, "magnetic_order": "antiferromagnetic"}, "notes_on_the_results": {"notes": ["In the calculated order, spins are opposed in all of the Ir2–Ir2 pairs at 5.12 Å and in all at 5.61 Å. An element's sites are numbered as they come in the structure. The real crystal's pattern can be another.", "It isn't an altermagnet, since an inversion takes one spin's atoms to the other's, which makes the two spins' bands the same at every k-point. None of the orders that were searched is one.", "The remaining notes are on the crystal's structure and ground state.", "The Ir ions lie on a symmetry axis and, by a rough count from the net moment, may have their d level partly filled. Uniform strains that split it led to no clearly lower state, but no run started from a Jahn–Teller distortion that alternates from ion to ion. So r²SCAN could have missed a gap that needs such a distortion, or an order of the orbitals or charges."]}}